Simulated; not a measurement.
{"formula": "KGeH3", "space_group": "Pnma", "property": "effective masses", "method": {"name": "r²SCAN without spin–orbit coupling or phonons, as the bare bands' conductivity masses, averaged over each edge's carriers at 300 K", "program": "The DFT code and BoltzTraP2 26.3.1", "known_error": "In our tests against HSE06 with spin–orbit coupling, r²SCAN's mean masses were 8% off for the electrons of 12 semiconductors and 13% off for the holes of nine, which were mostly too light."}, "notes": ["A carrier's mass is the harmonic mean over directions.", "The distance to the next band is the least at one k-point, among the states within 0.1 eV of the edge.", "The remaining notes are on the crystal's structure and ground state.", "The gap in r²SCAN is typically 20 to 30% too narrow, by our tests."], "structure": {"cell": {"a": 8.892, "b": 5.426, "c": 6.937}, "sites": [["K", "4c", 0.1837, 0.25, 0.1562], ["Ge", "4c", 0.0551, 0.25, 0.652], ["H", "4c", 0.3789, 0.25, 0.8065], ["H", "8d", 0.0836, 0.0375, 0.8091]], "relaxed_in": "r²SCAN", "starting_structure": "a guess, made by putting other elements into another crystal's structure, and relaxing or resizing it with learned potentials"}, "values": {"electron_mass_mₑ": 0.9, "electron_masses_by_direction_mₑ": {"along a": 0.44, "along b": 1.9, "along c": 1.9}, "electron_density_of_states_mass_mₑ": 1.1, "effective_density_of_conduction_states_at_300_K_per_cm3": 2.8e+19, "conduction_bottom_at": "Γ", "distance_to_the_next_conduction_band_eV": 0.02, "hole_mass_mₑ": 2.1, "hole_masses_by_direction_mₑ": {"along c": 0.97, "along b": 2.7, "along a": 21}, "hole_density_of_states_mass_mₑ": 4.2, "effective_density_of_valence_states_at_300_K_per_cm3": 2.2e+20, "valence_top_at": "Γ", "distance_to_the_next_valence_band_eV": 0.0}, "ground_state": {"method": "r²SCAN", "program": "dft", "energy_above_hull_meV_per_atom": 0, "magnetic_order": "none"}, "run_times": {"this_property": ["r²SCAN single point with band energies, 6 runs (20 atoms, 36 k-points): from 6 s (bands at 39 k-points) to 19 s (bands at 320 k-points) on 16 vCPUs, summing to 69 s.", "BoltzTraP2, band interpolation and Boltzmann transport (20 atoms, 8 bands, 592 irreducible k-points): 21 s on 4 vCPUs (AMD EPYC).", "Together these used 20 vCPU-minutes."]}}